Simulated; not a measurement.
{"property": "segregation of a dopant, solute or vacancy to a planar fault", "host": "InN", "host_structure": "wurtzite", "fault": "inversion domain boundary of the type IDB* on (1 0 -1 0)", "guest": "Si on a site of In, at a charge of +1", "series": ["Guests on sites of In at the inversion domain boundary of the type IDB* on (1 0 -1 0) in wurtzite InN"], "definition": "A segregation energy is that of the cell with the guest at a site, less that with it at the reference, 8.2 Å from the fault's middle. A negative one means that the fault binds the guest. The two elements change places across the boundary, and one side is shifted by c/2, so that as built no like atoms bond. The cell has a uniform background of opposite charge, and no free carriers. The record is for this charge alone, which needn't be the stable one.", "method": "r²SCAN, with plane waves and PAW, in a fixed periodic cell of 288 sites, in which the faults lie 18 Å apart and the guest 10.6 Å from its images. The learned potential PET-MAD, which knows no charge, relaxed 24 starts, with the guest or its neighbours pushed off each site. r²SCAN relaxed every atom, from each ideal site, shaken and without symmetry. The plane waves faded out smoothly about a cutoff of 510 eV, with Gaussian smearing of 0.01 eV, and energies are taken to zero width. The k-mesh was 2×2×1, shifted off Γ. The DFT code's search for lower electronic states ran on each final structure, and included magnetic ones. HSE06 and PBEsol repeated the main sites as single points on r²SCAN's structures, at 480 and 480 eV. The structures were scaled by 0.998 for PBEsol, which brings the pure host to that functional's own volume. There is no spin–orbit coupling, and no vibration or temperature. Neighbours are listed out to 2.64 Å, or to 1.22 times the nearest one's distance if that is more.", "known_errors": "No segregation energy has been checked against a measurement. Wider or longer cells moved ten guests' energies by 0.003 eV (3%) on average, and at most by 0.019. A search with about three times the starts, and harder shakes, changed one of 32 cases drawn at random by over 0.01 eV: an interstitial H, by 0.08. None of those guests had a lone pair.", "segregation_energy_on_the_site_nearest_the_fault's_middle_eV": {"r2SCAN": -0.06, "HSE06": -0.08, "PBEsol": -0.044}, "agreement": "The methods agree on the sign. They span 0.036, or 59% of their mean size.", "lowest_site_near_the_fault": {"height_ang": -2.07, "segregation_energy_eV": {"r2SCAN": -0.219, "HSE06": -0.217, "PBEsol": -0.209}}, "sites": [{"height_ang": -1.08, "segregation_energy_eV": {"r2SCAN": -0.06, "HSE06": -0.08, "PBEsol": -0.044}, "r2SCAN": {"without_the_guest": {"neighbours_ang": "2 N at 2.145, 1 N at 2.161, 1 N at 2.207", "bader_charge_e": 1.55}, "neighbours_ang": "4 N at 1.802", "move_off_the_site_ang": 0.11, "bader_charge_e": 3.1, "gap_on_a_mesh_that_misses_the_band_edges_eV": 1.1}}, {"height_ang": -2.07, "segregation_energy_eV": {"r2SCAN": -0.219, "HSE06": -0.217, "PBEsol": -0.209}, "r2SCAN": {"without_the_guest": {"neighbours_ang": "2 N at 2.141, 2 N at 2.167", "bader_charge_e": 1.56}, "neighbours_ang": "2 N at 1.797, 2 N at 1.807", "move_off_the_site_ang": 0.01, "bader_charge_e": 3.1, "gap_on_a_mesh_that_misses_the_band_edges_eV": 1.09}}, {"height_ang": -4.13, "segregation_energy_eV": {"r2SCAN": 0.008}, "r2SCAN": {"without_the_guest": {"neighbours_ang": "2 N at 2.159, 2 N at 2.167", "bader_charge_e": 1.55}, "neighbours_ang": "2 N at 1.804, 2 N at 1.808", "move_off_the_site_ang": 0.02, "bader_charge_e": 3.1, "gap_on_a_mesh_that_misses_the_band_edges_eV": 1.1}}, {"height_ang": -5.15, "segregation_energy_eV": {"r2SCAN": -0.017}, "r2SCAN": {"without_the_guest": {"neighbours_ang": "3 N at 2.161, 1 N at 2.171", "bader_charge_e": 1.55}, "neighbours_ang": "1 N at 1.802, 3 N at 1.808", "move_off_the_site_ang": 0.01, "bader_charge_e": 3.1, "gap_on_a_mesh_that_misses_the_band_edges_eV": 1.1}}, {"height_ang": -7.2, "segregation_energy_eV": {"r2SCAN": 0.005}, "r2SCAN": {"without_the_guest": {"neighbours_ang": "3 N at 2.162, 1 N at 2.170", "bader_charge_e": 1.55}, "neighbours_ang": "2 N at 1.804, 2 N at 1.810", "move_off_the_site_ang": 0.02, "bader_charge_e": 3.1, "gap_on_a_mesh_that_misses_the_band_edges_eV": 1.11}}, {"height_ang": -8.22, "role": "the reference", "stands_at_eV": 0.0, "r2SCAN": {"without_the_guest": {"neighbours_ang": "3 N at 2.161, 1 N at 2.171", "bader_charge_e": 1.55}, "neighbours_ang": "1 N at 1.802, 3 N at 1.809", "move_off_the_site_ang": 0.02, "bader_charge_e": 3.1, "gap_on_a_mesh_that_misses_the_band_edges_eV": 1.12}}], "clean_fault_r2SCAN": {"energy_mJ_per_m2": 209, "expansion_along_the_normal_ang": 0.058, "volume_for_each_site_ang3": 15.64}, "perfect_crystal_r2SCAN": {"space_group": "P6_3mc (186)", "unstrained_cell_to_which_the_indices_refer": {"a_ang": 3.548, "b_ang": 3.548, "c_ang": 5.722, "alpha": 90.0, "beta": 90.0, "gamma": 120.0}, "bulk_modulus_at_fixed_shape_and_sites_GPa": 140, "unstrained_gap_eV": 0.08}, "structures_r2SCAN": {"about": "The atoms are those nearest the guest, in Å from it, with z along the fault's normal.", "cell_ang": [[10.643, 0.0, 0.0], [0.0, 11.444, 0.0], [0.0, 0.0, 36.984]], "at_a_height_of_-1.08_ang": ["Si 0.000 0.000 0.000", "N 0.000 -1.800 -0.097", "N 0.000 0.196 1.791", "N -1.477 0.642 -0.812", "N 1.477 0.642 -0.812", "In 0.000 -2.051 2.091", "In 1.770 -2.737 -1.001", "In -1.770 -2.737 -1.001", "In -1.720 0.056 -2.992", "In 1.720 0.056 -2.992", "In -1.715 2.871 -0.928", "In 1.715 2.871 -0.928", "In 3.501 0.103 -0.003", "In -3.501 0.103 -0.003", "In -1.747 0.789 3.043", "In 1.747 0.789 3.043", "N 0.000 3.661 0.028"], "at_the_reference": ["Si 0.000 0.000 0.000", "N 0.000 0.593 -1.702", "N 0.000 -1.807 0.005", "N 1.486 0.590 0.847", "N -1.486 0.590 0.847", "In 0.000 -2.780 -2.013", "In 1.751 -2.776 1.007", "In -1.751 -2.776 1.007", "In 0.000 2.827 -1.989", "In 1.728 2.824 0.994", "In -1.728 2.824 0.994", "In 1.758 0.008 -2.984", "In -1.759 0.008 -2.984", "In 1.720 0.010 3.016", "In -1.720 0.010 3.016", "In 3.506 0.010 -0.012", "In -3.505 0.010 -0.012", "N 0.000 3.605 0.004"]}, "run_times": ["r²SCAN relaxation of the perfect crystal, in the DFT code (4 atoms): 14 s on 8 vCPUs (AMD EPYC).", "a search of a boundary's structures on the learned potential PET-MAD (48 atoms): 53 s on 16 vCPUs (AMD EPYC).", "r²SCAN relaxation of a fault, with single points of it and of the perfect crystal, in the DFT code (48 atoms): 321 s on 16 vCPUs (AMD EPYC).", "a search of a guest's sites and forms on the learned potential PET-MAD (288 atoms): 161 s on 16 vCPUs (AMD EPYC).", "r²SCAN runs of the wide cell without a guest, in the DFT code, 2 runs (288 atoms): 27 to 540 s each on 16 vCPUs (AMD EPYC, Intel Xeon).", "r²SCAN relaxation and single point of a guest at one site, in the DFT code (288 atoms): 1,365 s on 16 vCPUs (Intel Xeon).", "r²SCAN relaxation and single point of a guest at one site, in the DFT code, 5 runs (288 atoms): 31 to 32 s each on one H100.", "HSE06 single points on r²SCAN's structures, in the DFT code (288 atoms): 138 s on one H100.", "PBEsol search for the perfect crystal's volume, in the DFT code (4 atoms): 5 s on 8 vCPUs (AMD EPYC).", "PBEsol single points on r²SCAN's structures, in the DFT code, 3 runs (288 atoms): 518 to 1,783 s each on 16 vCPUs (AMD EPYC, AMD EPYC 9755)."]}